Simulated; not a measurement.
{"material": "Pm-3m LaPd₃(110) on P4₂/nmc HfO₂(100)", "family": "metals on semiconductors and insulators", "design": {"substrate": "HfO2 P4_2/nmc", "film": "LaPd3", "fit": 1}, "method": "One abrupt interface between two stoichiometric slabs in vacuum, at 0 K, with the film strained to the substrate. Indices are on the axes of each space group's standard setting. Each crystal was relaxed beforehand in r²SCAN+rVV10 in VASP. The learned potential PET-MAD ranked its faces and endings, and with D3 chose the arrangement, and but for magnetic metals and some other magnets set the film's thinning and inner displacements and each slab's far face, which DFT holds as they are. r²SCAN+rVV10 in our DFT code (PAW, 480 eV, dipole correction) relaxed up to 6 Å on each side of the interface, and the same atoms of each slab alone, for up to three pairs of endings. The values are those of the pair with the highest work of separation less the cost of its two cuts, which is the potential's less what the bare slabs gain in DFT. Band edges are those of the unstrained bulk crystals in HSE06, plus any spin–orbit shift from r²SCAN in VASP, lined up by the atoms' potentials in each slab's middle, and followed to the interface along any field there.", "check_against_measurements": {"summary": "The barriers were compared with published measurements on 249 pairs, whatever face was measured and with a pair's two barriers related by its measured gap, and were 0.45 eV off for electrons and 0.53 for holes (root mean square), with the largest misses on wide gaps. Their differences between two substrates under one metal beat predicting none, though for electrons only narrowly without the gaps of over 5 eV, but those between two metals on one substrate didn't: they were 0.44 eV off against 0.38, though 70% of those measured at 0.2 eV or more had the right sign. The works were compared with those of 62 pairs, mostly from liquid drops on ceramics or glass and then raised by 28% (the median by which the solid metals' calculated surface energies exceed their liquids' measured surface tensions), and were 0.76 J/m² too high on average, most of all on nitrides, SiC and diamond, and their differences were worse than predicting none (1.04 against 0.54 J/m²). The dipole is unchecked. Where two metals' barriers were calculated to differ by 0.65 eV or more, the measured difference was typically a third of that, so a ranking of metals is the calculation's, and may not hold in real contacts. The 25 electron barriers that were calculated at 0.6 eV or less, with 1.5 eV or more for holes, were 0.5 eV too low on average. About a fifth of the library was added after this comparison: most of its magnets, ordered alloys and semimetals, every crystal of over 24 atoms, and those with Pr, Nd or a noble gas. Eleven electron barriers with those metals, seven of them Cr's, were then 0.77 eV off, or 0.43 without Cr on BN, which was 2.2 eV too low. Three more were stopped unfinished.", "properties": {"electron barrier": {"bar": "missed, with an error in a change of substrate of 0.63 eV, against a bar of 0.40 and 1.31 for predicting no change", "least_change_taken_as_resolved": "0.65 eV"}, "hole barrier": {"bar": "missed, with an error in a change of substrate of 0.80 eV, against a bar of 0.40 and 1.71 for predicting no change", "least_change_taken_as_resolved": "0.8 eV"}}, "failed": {"a barrier's change between two metals on one substrate": "an error of 0.44 eV, against a bar of 0.40 and 0.38 for predicting no change", "work of separation": "an error in a change of 1.04 J/m², against a bar of 0.45 and 0.54 for predicting no change"}}, "known_limit": "Against measurements of liquid metals on crystals with a gap, this method's works of separation did worse than predicting no change. They are those of ideal, clean faces, and can be many times the measured ones, above all on diamond, SiC and nitrides.", "warnings": ["Nothing tests how far the two crystals would react in time, or whether this interface could be grown. Other faces, endings or oxygen contents can give very different values."], "substrate": {"formula": "HfO2", "space_group": "P4_2/nmc", "lattice_lengths_A": [3.564, 3.564, 5.152], "face": "(100)", "cells_in_the_ending": 1, "outer_planes_before_relaxing": "HfO₂, HfO₂ at 1.8 Å", "on_the_relaxed_bare_face": "each element's outermost atom lies at a depth of 0.0 Å for O and 0.3 Å for Hf", "hse06_gap_eV": 6.3, "r2scan_rvv10_gap_without_spin_orbit_coupling_eV": 5.16, "spin_orbit_coupling_included": true, "bare_ionisation_energy_eV": 7.19, "bare_electron_affinity_eV": 0.88}, "film": {"formula": "LaPd3", "space_group": "Pm-3m", "lattice_lengths_A": [4.184, 4.184, 4.184], "face": "(110)", "cells_in_the_ending": 1, "outer_planes_before_relaxing": "Pd₂, LaPd at 1.5 Å, Pd₂ at 3.0 Å", "on_the_relaxed_bare_face": "each element's outermost atom lies at a depth of 0.0 Å for Pd and 1.1 Å for La", "note": "The lattice lengths are the unstrained crystal's, and the bare levels the strained film's.", "bare_work_function_eV": 4.23}, "fit": "3 cells of LaPd₃(110) on 4 of HfO₂(100), with [1-11] along [010], in 73.5 Å² and 180 atoms; the film is strained by +0.5% and −1.6% in the plane and +0.8% along its normal", "values": {"electron_barrier_eV": 2.4, "hole_barrier_eV": 3.9, "work_of_separation_J_per_m2": 1.46, "shortest_distance_across_A": 2.28, "interface_dipole_eV": 0.94}, "standard_errors": {"work_of_separation_J_per_m2": 0.03, "electron_barrier_eV": 0.3, "hole_barrier_eV": 0.3, "interface_dipole_eV": 0.07, "shortest_distance_across_A": 0.04}, "definitions": {"electron_barrier_eV": "The substrate's conduction edge less the Fermi level.", "hole_barrier_eV": "The Fermi level less the substrate's valence edge.", "work_of_separation_J_per_m2": "The energy to part the interface into two relaxed slabs, with the film still strained.", "shortest_distance_across_A": "The shortest distance between an atom of the substrate and one of the film.", "interface_dipole_eV": "How far joining raises the film's levels against the substrate's, from where a common vacuum level puts them.", "standard_errors": "Rough allowances for tied endings, a field in a slab, charge in r²SCAN's bands or a semimetal's gap on the k-mesh. They aren't statistical, and leave out the method's own error."}, "search": ["the learned potential PET-MAD, with D3's dispersion, relaxed 32 placings of 3 pairs of endings, and has a work of separation of 1.56 J/m² for this one", "HfO₂ ends, before relaxing and in one cell of its face, in HfO₂, HfO₂ at 1.8 Å", "LaPd₃ ends, before relaxing and in one cell of its face, in Pd₂, LaPd at 1.5 Å, Pd₂ at 3.0 Å"], "other_endings": ["in the same DFT with LaPd₃ ending in Pd, LaPd at 1.5 Å, Pd₂ at 3.0 Å (the cut goes through a plane of Pd₂, and leaves it partly filled, with Pd), which ranks 0.03 J/m² behind: electron barrier 1.80 eV, hole barrier 4.50 eV, dipole +0.81 eV and work of separation 1.40 J/m², with a bare work function of 3.49 eV for LaPd₃ and Pd–O nearest across (its joined cell's furthest atom, of Pd, moved 2.46 Å; less sure, for a rearranged joined cell and the start of a reaction or of mixing)", "in the same DFT with LaPd₃ ending in LaPd, Pd₂ at 1.5 Å, LaPd at 3.0 Å, which ranks 0.33 J/m² behind: electron barrier 1.91 eV, hole barrier 4.39 eV, dipole −0.11 eV and work of separation 1.13 J/m², with a bare work function of 2.69 eV for LaPd₃ and La–O nearest across (its joined cell's furthest atom, of O, moved 0.83 Å)", "another pair of endings ties with the first, in this ranking or in the potential's alone, so its values could have come first"], "bonding": "shortest distance across 2.28 Å (Pd–O, the film's atom first); contacts within 1.17 times their covalent radii and 0.7 Å of both atoms' shortest: Pd–O 6.8 per nm² at 2.28–2.36 Å, La–O 2.7 per nm² at 2.54–2.61 Å, Pd–Hf 10.9 per nm² at 2.88–2.95 Å", "structure": {"cell_A": [[7.128, 0.0, 0.0], [0.0, 10.305, 0.0], [0.0, 0.0, 44.8]], "symbols": "Hf O O Hf O O Hf O O Hf O O Hf O O Hf O O Hf O O Hf O O Hf O O Hf O O Hf O O Hf O O Hf O O Hf O O Hf O O Hf O O Hf O O Hf O O Hf O O Hf O O Hf O O Hf O O Hf O O Hf O O Hf O O Hf O O Hf O O Hf O O Hf O O Hf O O Hf O O Hf O O Hf O O Hf O O Hf O O Hf O O Hf O O Hf O O Hf O O Hf O O Hf O O Hf O O Hf O O Hf O O La Pd Pd Pd La Pd Pd Pd La Pd Pd Pd La Pd Pd Pd La Pd Pd Pd La Pd Pd Pd La Pd Pd Pd La Pd Pd Pd La Pd Pd Pd La Pd Pd Pd La Pd Pd Pd La Pd Pd Pd", "substrate_atoms": 132, "positions_from_the_learned_potential_A": [[7.13, 2.05, 7.61], [1.78, 0.91, 7.27], [1.78, 3.34, 7.33], [1.78, 9.83, 8.87], [0.0, 0.69, 9.12], [7.13, 3.31, 9.17], [0.0, 2.52, 11.1], [1.78, 1.57, 11.09], [1.78, 4.14, 10.93], [1.78, 0.0, 12.77], [0.0, 1.04, 12.77], [0.0, 3.61, 12.77], [0.0, 2.58, 14.55], [1.78, 1.54, 14.55], [1.78, 4.11, 14.55], [1.78, 0.0, 16.34], [0.0, 1.04, 16.34], [0.0, 3.61, 16.34], [0.0, 2.58, 18.12], [1.78, 1.54, 18.12], [1.78, 4.11, 18.12], [1.78, 0.0, 19.9], [0.0, 1.04, 19.9], [0.0, 3.61, 19.9], [7.13, 2.53, 21.59], [1.78, 1.55, 21.64], [1.81, 4.12, 21.71], [1.78, 10.02, 23.68], [0.02, 0.87, 23.57], [0.02, 3.48, 23.45], [0.03, 2.29, 25.11], [1.82, 1.13, 25.41], [1.8, 3.63, 25.27], [7.13, 7.2, 7.61], [1.78, 6.06, 7.27], [1.78, 8.49, 7.33], [1.78, 4.68, 8.87], [0.0, 5.85, 9.12], [7.13, 8.47, 9.17], [0.0, 7.67, 11.1], [1.78, 6.72, 11.09], [1.78, 9.29, 10.93], [1.78, 5.15, 12.77], [0.0, 6.19, 12.77], [0.0, 8.77, 12.77], [0.0, 7.73, 14.55], [1.78, 6.69, 14.55], [1.78, 9.27, 14.55], [1.78, 5.15, 16.34], [0.0, 6.19, 16.34], [0.0, 8.77, 16.34], [0.0, 7.73, 18.12], [1.78, 6.69, 18.12], [1.78, 9.27, 18.12], [1.78, 5.15, 19.9], [0.0, 6.19, 19.9], [0.0, 8.77, 19.9], [7.12, 7.68, 21.59], [1.77, 6.69, 21.68], [1.8, 9.28, 21.71], [1.77, 4.9, 23.63], [7.09, 6.03, 23.54], [0.04, 8.64, 23.44], [7.09, 7.44, 25.08], [1.75, 6.29, 25.32], [1.72, 8.77, 25.37], [3.56, 2.05, 7.61], [5.35, 0.91, 7.27], [5.35, 3.34, 7.33], [5.35, 9.83, 8.87], [3.57, 0.69, 9.12], [3.56, 3.31, 9.17], [3.57, 2.52, 11.1], [5.35, 1.57, 11.09], [5.34, 4.14, 10.93], [5.35, 0.0, 12.77], [3.56, 1.04, 12.77], [3.56, 3.61, 12.77], [3.56, 2.58, 14.55], [5.35, 1.54, 14.55], [5.35, 4.11, 14.55], [5.35, 0.0, 16.34], [3.56, 1.04, 16.34], [3.56, 3.61, 16.34], [3.56, 2.58, 18.12], [5.35, 1.54, 18.12], [5.35, 4.11, 18.12], [5.35, 0.0, 19.9], [3.56, 1.04, 19.9], [3.56, 3.61, 19.9], [3.56, 2.52, 21.6], [5.35, 1.53, 21.69], [5.35, 4.11, 21.7], [5.35, 10.06, 23.64], [3.53, 0.86, 23.51], [3.61, 3.48, 23.47], [3.55, 2.28, 25.08], [5.32, 1.2, 25.27], [5.45, 3.7, 25.32], [3.56, 7.2, 7.61], [5.35, 6.06, 7.27], [5.35, 8.49, 7.33], [5.35, 4.68, 8.87], [3.57, 5.85, 9.12], [3.56, 8.47, 9.17], [3.57, 7.67, 11.1], [5.35, 6.72, 11.09], [5.34, 9.29, 10.93], [5.35, 5.15, 12.77], [3.56, 6.19, 12.77], [3.56, 8.77, 12.77], [3.56, 7.73, 14.55], [5.35, 6.69, 14.55], [5.35, 9.27, 14.55], [5.35, 5.15, 16.34], [3.56, 6.19, 16.34], [3.56, 8.77, 16.34], [3.56, 7.73, 18.12], [5.35, 6.69, 18.12], [5.35, 9.27, 18.12], [5.35, 5.15, 19.9], [3.56, 6.19, 19.9], [3.56, 8.77, 19.9], [3.55, 7.69, 21.61], [5.34, 6.69, 21.67], [5.33, 9.26, 21.72], [5.33, 4.89, 23.62], [3.55, 6.03, 23.53], [3.52, 8.62, 23.51], [3.51, 7.42, 25.13], [5.27, 6.26, 25.39], [5.38, 8.76, 25.23], [5.32, 10.04, 37.53], [0.57, 8.32, 37.3], [0.53, 0.62, 36.09], [2.99, 9.16, 36.09], [0.57, 8.32, 34.49], [5.33, 10.04, 34.61], [2.96, 9.18, 33.05], [0.57, 0.6, 33.04], [5.32, 10.04, 31.6], [0.58, 8.29, 31.6], [0.57, 0.6, 30.19], [2.96, 9.18, 30.17], [0.64, 8.32, 28.68], [5.31, 10.06, 28.85], [2.91, 9.18, 27.34], [0.53, 0.59, 27.38], [0.57, 3.17, 37.53], [2.95, 1.45, 37.3], [2.91, 4.05, 36.09], [5.37, 2.29, 36.09], [2.95, 1.45, 34.49], [0.57, 3.17, 34.61], [5.33, 2.31, 33.05], [2.95, 4.03, 33.04], [0.56, 3.22, 31.51], [2.95, 1.49, 31.59], [3.02, 4.06, 30.01], [5.27, 2.41, 30.1], [2.85, 1.45, 28.65], [0.41, 3.21, 28.6], [5.31, 1.98, 27.41], [2.73, 3.94, 27.3], [2.95, 6.61, 37.53], [5.32, 4.89, 37.3], [5.29, 7.49, 36.09], [0.61, 5.72, 36.09], [5.32, 4.89, 34.49], [2.95, 6.61, 34.61], [0.58, 5.74, 33.05], [5.32, 7.47, 33.04], [2.97, 6.55, 31.5], [5.32, 4.89, 31.5], [5.38, 7.38, 30.11], [0.5, 5.71, 30.03], [5.35, 4.9, 27.52], [3.14, 6.58, 28.61], [0.86, 5.83, 27.34], [5.32, 7.88, 27.4]], "relaxed_positions_A": [[7.13, 2.05, 7.61], [1.78, 0.91, 7.27], [1.78, 3.34, 7.33], [1.78, 9.83, 8.87], [0.0, 0.69, 9.12], [7.13, 3.31, 9.17], [0.0, 2.52, 11.1], [1.78, 1.57, 11.09], [1.78, 4.14, 10.93], [1.78, 0.0, 12.77], [0.0, 1.04, 12.77], [0.0, 3.61, 12.77], [0.0, 2.58, 14.55], [1.78, 1.54, 14.55], [1.78, 4.11, 14.55], [1.78, 0.0, 16.34], [0.0, 1.04, 16.34], [0.0, 3.61, 16.34], [0.0, 2.58, 18.12], [1.78, 1.54, 18.12], [1.78, 4.11, 18.12], [1.78, 0.0, 19.9], [0.0, 1.04, 19.9], [0.0, 3.61, 19.9], [7.13, 2.54, 21.61], [1.78, 1.58, 21.59], [1.82, 4.14, 21.71], [1.77, 10.02, 23.7], [0.03, 0.89, 23.53], [0.01, 3.49, 23.45], [0.02, 2.29, 25.1], [1.81, 1.12, 25.37], [1.77, 3.62, 25.26], [7.13, 7.2, 7.61], [1.78, 6.06, 7.27], [1.78, 8.49, 7.33], [1.78, 4.68, 8.87], [0.0, 5.85, 9.12], [7.13, 8.47, 9.17], [0.0, 7.67, 11.1], [1.78, 6.72, 11.09], [1.78, 9.29, 10.93], [1.78, 5.15, 12.77], [0.0, 6.19, 12.77], [0.0, 8.77, 12.77], [0.0, 7.73, 14.55], [1.78, 6.69, 14.55], [1.78, 9.27, 14.55], [1.78, 5.15, 16.34], [0.0, 6.19, 16.34], [0.0, 8.77, 16.34], [0.0, 7.73, 18.12], [1.78, 6.69, 18.12], [1.78, 9.27, 18.12], [1.78, 5.15, 19.9], [0.0, 6.19, 19.9], [0.0, 8.77, 19.9], [7.12, 7.69, 21.61], [1.77, 6.71, 21.64], [1.8, 9.3, 21.71], [1.77, 4.91, 23.64], [7.1, 6.04, 23.53], [0.04, 8.65, 23.45], [7.09, 7.43, 25.1], [1.77, 6.29, 25.3], [1.72, 8.77, 25.36], [3.56, 2.05, 7.61], [5.35, 0.91, 7.27], [5.35, 3.34, 7.33], [5.35, 9.83, 8.87], [3.57, 0.69, 9.12], [3.56, 3.31, 9.17], [3.57, 2.52, 11.1], [5.35, 1.57, 11.09], [5.34, 4.14, 10.93], [5.35, 0.0, 12.77], [3.56, 1.04, 12.77], [3.56, 3.61, 12.77], [3.56, 2.58, 14.55], [5.35, 1.54, 14.55], [5.35, 4.11, 14.55], [5.35, 0.0, 16.34], [3.56, 1.04, 16.34], [3.56, 3.61, 16.34], [3.56, 2.58, 18.12], [5.35, 1.54, 18.12], [5.35, 4.11, 18.12], [5.35, 0.0, 19.9], [3.56, 1.04, 19.9], [3.56, 3.61, 19.9], [3.56, 2.53, 21.62], [5.35, 1.54, 21.65], [5.35, 4.13, 21.7], [5.34, 10.07, 23.65], [3.52, 0.87, 23.47], [3.62, 3.49, 23.5], [3.53, 2.26, 25.1], [5.32, 1.2, 25.22], [5.49, 3.7, 25.34], [3.56, 7.2, 7.61], [5.35, 6.06, 7.27], [5.35, 8.49, 7.33], [5.35, 4.68, 8.87], [3.57, 5.85, 9.12], [3.56, 8.47, 9.17], [3.57, 7.67, 11.1], [5.35, 6.72, 11.09], [5.34, 9.29, 10.93], [5.35, 5.15, 12.77], [3.56, 6.19, 12.77], [3.56, 8.77, 12.77], [3.56, 7.73, 14.55], [5.35, 6.69, 14.55], [5.35, 9.27, 14.55], [5.35, 5.15, 16.34], [3.56, 6.19, 16.34], [3.56, 8.77, 16.34], [3.56, 7.73, 18.12], [5.35, 6.69, 18.12], [5.35, 9.27, 18.12], [5.35, 5.15, 19.9], [3.56, 6.19, 19.9], [3.56, 8.77, 19.9], [3.55, 7.69, 21.63], [5.34, 6.72, 21.63], [5.33, 9.28, 21.71], [5.34, 4.89, 23.66], [3.56, 6.04, 23.49], [3.51, 8.63, 23.5], [3.52, 7.43, 25.12], [5.26, 6.26, 25.36], [5.38, 8.75, 25.21], [5.33, 10.04, 37.57], [0.57, 8.32, 37.34], [0.54, 0.62, 36.12], [2.99, 9.16, 36.13], [0.57, 8.32, 34.53], [5.33, 10.04, 34.64], [2.96, 9.18, 33.08], [0.57, 0.6, 33.08], [5.32, 10.04, 31.63], [0.59, 8.29, 31.63], [0.56, 0.6, 30.21], [2.96, 9.17, 30.19], [0.64, 8.31, 28.75], [5.32, 10.05, 28.84], [2.92, 9.17, 27.34], [0.54, 0.6, 27.39], [0.57, 3.17, 37.57], [2.95, 1.45, 37.34], [2.91, 4.05, 36.12], [5.37, 2.29, 36.13], [2.95, 1.45, 34.53], [0.58, 3.17, 34.64], [5.34, 2.31, 33.08], [2.95, 4.03, 33.08], [0.56, 3.23, 31.55], [2.95, 1.49, 31.63], [3.02, 4.06, 30.03], [5.28, 2.4, 30.12], [2.87, 1.45, 28.73], [0.43, 3.21, 28.61], [5.32, 1.99, 27.39], [2.74, 3.94, 27.31], [2.95, 6.61, 37.57], [5.33, 4.89, 37.34], [5.29, 7.49, 36.12], [0.61, 5.72, 36.13], [5.33, 4.89, 34.53], [2.95, 6.61, 34.64], [0.58, 5.74, 33.08], [5.32, 7.47, 33.08], [2.97, 6.55, 31.55], [5.33, 4.89, 31.51], [5.37, 7.39, 30.12], [0.51, 5.71, 30.05], [5.35, 4.9, 27.59], [3.13, 6.58, 28.62], [0.85, 5.83, 27.33], [5.31, 7.85, 27.39]], "largest_force_eV_per_A": 0.07}, "run_times": ["structure search with the learned potential PET-MAD and D3 (180 atoms): 455 s on 16 vCPUs (Intel Xeon).", "r²SCAN+rVV10 potentials and edges of a bulk crystal in our DFT code (6 atoms): 4 s on 16 vCPUs (AMD EPYC).", "HSE06 band edges of a bulk crystal in our DFT code (6 atoms): 7 s on 16 vCPUs (AMD EPYC).", "r²SCAN+rVV10 relaxation of a slab in our DFT code, 8 runs (48 to 180 atoms): 68 to 2,693 s each on 16 vCPUs (AMD EPYC, Intel Xeon).", "r²SCAN+rVV10 single point of a slab in our DFT code, 3 runs (180 atoms): 635 to 925 s each on 60 vCPUs (Intel Xeon).", "r²SCAN+rVV10 single point of a slab in our DFT code, 4 runs (48 to 132 atoms): 70 to 506 s each on 16 vCPUs (Intel Xeon)."]}